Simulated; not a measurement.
{"subject": "a clean grain boundary", "material": "NiAl (CsCl type)", "boundary": "Σ75 (7-51)[11-2] symmetric tilt boundary", "method": "Plane-wave PAW DFT in our DFT code, at 0 K, without vibrations or spin–orbit coupling. The cell is a periodic bicrystal of 148 atoms, with two equivalent boundaries about 13 Å apart. r²SCAN relaxed its atoms (to 0.01 eV/Å, from a shaken start in place of the program's test for saddles) and its third vector, with the other two held at r²SCAN's bulk lattice. The boundary's energy is the bicrystal's excess over the perfect crystal, on the same k-points in the plane. The work of separation is the energy to part one boundary into two faces in the same repeat, so it has no plastic work and no larger reconstruction. The faces are as the cut leaves them, and may keep part of the boundary. r²SCAN relaxed the faces on a coarser mesh, and their energy is on the bicrystal's. The values in PBEsol and RPBE are single points on r²SCAN's structures, scaled evenly to each method's own bulk volume. The bicrystal's mesh has 48 k-points, a Gaussian smearing of 0.15 eV is extrapolated to none, and the smooth cutoff's middle is 480 eV in r²SCAN, 450 eV in PBEsol and 450 eV in RPBE. The search for lower electronic states was on for these energies.", "search": "Potentials only proposed the structures. 3,217 trials, many with annealing, varied the grains' slide and the boundary's number of atoms, in one coincidence cell alone, at the crystal's own composition. Most ran on the learned potential NEP89, and the learned potential PET-MAD ranked the best. The first two searches, which were independent, ended on the same energy. r²SCAN relaxed 3 candidates, and this is the lowest that ended soundly, or the simplest within 0.003 J/m² plus 0.7% of it. The cut is the weakest that the potential found among 128 flat and wavy ones, with the two weakest compared in r²SCAN.", "lab_check": "Our energies of conducting compounds' boundaries have no lab check, as we found no usable measurement.", "our_tests": "These are of samples from all our crystals. Of 62 boundaries searched again, about three times as long and from other seeds, 4 fell by 3 to 5% in energy and no other by over 1%. In 30, grains 1.7 times as thick changed the energy by 1.3% on average (at most 6.5%), and the excess volume by 0.03 Å (10% of its mean). Relaxing 13 again, with no symmetry and the program's own tolerances and test for saddles, left 12 within 0.5%, while one grain of the other transformed. On six, VASP's r²SCAN was within 3% of our DFT code's in the work of separation, and in the energy within 4%, or 0.003 J/m² for a twin of 0.02.", "doubts": ["Its work of separation is an upper bound, as a larger repeat or a further search may find a weaker cut.", "Some of these results are doubtful; see the notes after them."], "geometry": {"relation": "The upper grain is the lower one turned by 180° about the boundary's normal.", "disorientation_deg": 23.1, "lower_grain's_directions": {"x": "[11-2]", "y": "[354]"}, "r²SCAN_lattice_constants_A": [2.864, 2.864, 2.864], "in_series": ["symmetric tilt about [11-2], at 23.1° (the tilt angle, which is 0° on (1-10))"]}, "boundary_energy_J_m2": {"r²SCAN": 1.335, "PBEsol": 1.245, "RPBE": 1.094}, "work_of_separation_J_m2": {"r²SCAN": 2.93, "PBEsol": 3.1, "RPBE": 2.37}, "agreement": "The methods agree on the sign of the boundary's energy, and span 18% of r²SCAN's value. The methods agree on the sign of the work of separation, and span 25% of r²SCAN's value.", "r²SCAN_form": {"about": "A bond joins unlike atoms within 3.1 Å, so any between like atoms go uncounted. An atom is disturbed if its nearest shells, of twelve or more atoms, lie, as a root mean square, over a tenth of the shortest bond from their places in either grain. A hole's radius is the distance from its middle to the nearest nucleus. Counts are for one boundary.", "excess_volume_A3_per_A2": 0.32, "repeat_in_coincidence_cells": 1, "repeat's_area_A2": 71.0, "the_boundary's_plane_is": "no mirror or glide plane", "disturbed_atoms_per_nm2": 49.3, "net_bonds_missing_per_nm2": 14.1, "bonds_cut_in_separation_per_nm2": 36.6, "shortest_distances_A": {"bicrystal": {"Al–Al": 2.58, "Al–Ni": 2.28, "Ni–Ni": 2.38}, "bulk": {"Al–Al": 2.86, "Al–Ni": 2.48, "Ni–Ni": 2.86}}, "roomiest_hole's_radius_A": {"bicrystal": 2.08, "bulk": 1.6}}, "r²SCAN_sites": {"about": "The 12 most disturbed of the boundary's unlike sites, and then the bulk's.", "columns": ["element", "height_over_the_boundary_A", "in_each_repeat", "bonds", "shortest_bond_A", "mean_bond_A", "voronoi_volume_A3", "bader_charge_e"], "rows": [["Ni", 0.49, 1, 6, 2.28, 2.5, 12.0, -1.7], ["Al", 0.58, 1, 7, 2.37, 2.6, 14.2, 1.71], ["Ni", 0.61, 1, 6, 2.33, 2.47, 11.8, -1.74], ["Al", -0.34, 1, 6, 2.34, 2.45, 13.0, 1.76], ["Al", -0.49, 1, 9, 2.48, 2.65, 14.2, 1.6], ["Ni", -0.57, 1, 7, 2.3, 2.44, 11.1, -2.21], ["Al", -0.65, 1, 6, 2.34, 2.43, 12.2, 1.79], ["Ni", -1.23, 1, 7, 2.5, 2.58, 14.1, -1.21], ["Ni", 2.64, 1, 7, 2.36, 2.41, 11.2, -2.4], ["Al", -1.78, 1, 7, 2.28, 2.47, 12.1, 1.8], ["Al", 2.52, 1, 8, 2.43, 2.53, 12.8, 1.87], ["Ni", -1.88, 1, 7, 2.39, 2.52, 12.1, -1.37], ["Ni", "bulk", null, 8, 2.48, 2.48, 11.7, -1.94], ["Al", "bulk", null, 8, 2.48, 2.48, 11.7, 1.94]]}, "r²SCAN_other_forms": [{"repeat_in_coincidence_cells": 1, "boundary_energy_J_m2": 1.353, "excess_volume_A3_per_A2": 0.33}, {"repeat_in_coincidence_cells": 1, "boundary_energy_J_m2": 1.36, "excess_volume_A3_per_A2": 0.32}], "r²SCAN_structure": {"about": "The relaxed bicrystal, in Cartesian Å. One boundary lies at z = 12.56, and the other at about 0.", "cell": [[7.015, 0.0, 0.0], [-3.507, 10.125, 0.0], [0.0, 0.0, 25.112]], "atoms": ["Ni 0.66 9.42 0.49", "Al 2.07 0.59 0.58", "Ni 6.68 0.09 0.61", "Al -0.62 2.78 1.29", "Ni 1.68 3.56 1.30", "Al 4.08 4.27 1.37", "Ni -0.59 5.21 1.41", "Al 1.79 5.98 1.46", "Ni 4.18 6.69 1.67", "Al -0.47 7.63 1.69", "Ni 1.99 8.28 2.10", "Al -2.79 9.06 2.33", "Al 5.25 0.59 2.52", "Ni -0.55 9.92 2.64", "Ni 0.66 1.37 2.77", "Al 2.94 2.22 2.94", "Ni 5.21 3.04 3.30", "Al 0.57 3.88 3.39", "Ni 2.92 4.64 3.46", "Al -1.70 5.47 3.59", "Ni 0.67 6.32 3.63", "Al 3.03 7.05 3.89", "Ni -1.60 7.87 4.04", "Al 0.70 8.68 4.23", "Ni 2.97 9.51 4.43", "Al 1.77 0.21 4.64", "Ni 4.10 1.01 4.75", "Al -0.57 1.80 4.95", "Ni 1.73 2.62 5.15", "Al 4.06 3.45 5.37", "Ni -0.59 4.20 5.53", "Al 1.81 5.05 5.61", "Ni 4.19 5.89 5.73", "Al -0.47 6.65 5.85", "Ni 1.88 7.49 6.02", "Al -2.82 8.29 6.19", "Ni -0.51 9.12 6.36", "Al 1.79 9.93 6.54", "Ni 0.58 0.61 6.75", "Al 2.91 1.43 6.94", "Ni 5.23 2.19 7.12", "Al 0.58 3.03 7.37", "Ni 2.94 3.81 7.60", "Al 5.31 4.59 7.68", "Ni 0.68 5.45 7.74", "Al 3.04 6.23 7.86", "Ni -1.63 7.05 7.97", "Al 0.69 7.88 8.10", "Ni 3.00 8.73 8.29", "Al -1.73 9.54 8.51", "Ni 4.10 0.22 8.66", "Al 6.43 1.05 8.94", "Ni 1.75 1.83 9.15", "Al 4.17 2.61 9.42", "Al 1.79 4.20 9.76", "Ni 4.15 5.00 9.84", "Ni -0.48 3.30 9.86", "Al -0.50 5.77 9.86", "Ni 1.86 6.70 9.90", "Al 4.18 7.50 10.04", "Ni -0.51 8.22 10.10", "Al 1.76 9.16 10.38", "Ni -2.93 10.00 10.67", "Al 3.00 0.61 10.77", "Ni 5.33 1.35 11.33", "Ni 2.98 3.01 11.74", "Ni -1.74 6.36 11.88", "Al 2.94 5.54 11.88", "Al 0.65 7.13 11.91", "Ni 0.57 4.66 11.93", "Al 5.27 3.84 11.93", "Ni 2.96 8.01 11.99", "Al 0.66 2.11 12.06", "Al -1.46 8.74 12.21", "Ni 2.85 0.71 13.05", "Al 1.43 9.53 13.14", "Ni -3.17 10.03 13.16", "Al 4.13 7.35 13.85", "Ni 1.82 6.56 13.86", "Al -0.58 5.86 13.92", "Ni 4.10 4.92 13.96", "Al 1.72 4.14 14.02", "Ni -0.67 3.44 14.22", "Al 3.98 2.50 14.25", "Ni 1.51 1.85 14.66", "Al 6.30 1.07 14.89", "Al -1.74 9.53 15.08", "Ni 4.06 0.20 15.20", "Ni 2.85 8.76 15.32", "Al 0.57 7.90 15.50", "Ni -1.70 7.09 15.86", "Al 2.93 6.24 15.95", "Ni 0.58 5.49 16.02", "Al 5.20 4.65 16.14", "Ni 2.84 3.81 16.19", "Al 0.47 3.07 16.44", "Ni 5.11 2.26 16.60", "Al 2.80 1.44 16.78", "Ni 0.53 0.61 16.98", "Al 1.74 9.92 17.20", "Ni -0.60 9.11 17.31", "Al 4.08 8.33 17.51", "Ni 1.78 7.51 17.70", "Al -0.55 6.67 17.93", "Ni 4.10 5.93 18.08", "Al 1.70 5.08 18.17", "Ni -0.69 4.23 18.28", "Al 3.98 3.48 18.41", "Ni 1.63 2.64 18.58", "Al 6.33 1.83 18.75", "Ni 4.02 1.01 18.92", "Al 1.72 0.20 19.10", "Ni 2.93 9.52 19.30", "Al 0.60 8.69 19.50", "Ni -1.73 7.94 19.67", "Al 2.93 7.09 19.92", "Ni 0.56 6.32 20.16", "Al -1.81 5.53 20.23", "Ni 2.83 4.67 20.30", "Al 0.47 3.89 20.41", "Ni 5.13 3.07 20.52", "Al 2.82 2.25 20.65", "Ni 0.51 1.39 20.85", "Al 5.24 0.58 21.07", "Ni -0.60 9.91 21.21", "Al -2.92 9.08 21.50", "Ni 1.76 8.29 21.71", "Al -0.66 7.51 21.98", "Al 1.71 5.93 22.32", "Ni -0.65 5.12 22.40", "Ni 3.99 6.83 22.41", "Al 4.01 4.36 22.42", "Ni 1.65 3.43 22.45", "Al -0.67 2.62 22.59", "Ni 4.02 1.90 22.66", "Al 1.74 0.96 22.93", "Ni 6.44 0.12 23.23", "Al 0.51 9.51 23.33", "Ni -1.82 8.78 23.88", "Ni 0.53 7.12 24.29", "Ni 5.25 3.76 24.44", "Al 0.57 4.59 24.44", "Al 2.85 2.99 24.47", "Ni 2.94 5.46 24.49", "Al -1.76 6.28 24.49", "Ni 0.55 2.12 24.54", "Al 2.85 8.02 24.62", "Al 4.97 1.38 24.77"]}, "notes_on_the_results": {"doubts": ["On average its cut runs about 2 Å to one side of the boundary's plane, so one face may keep most or all of the boundary.", "The grains are distorted even in their middles (an atom's neighbours lie up to 0.17 Å from their places), so the two boundaries interact. ", "Its other forms may differ from it only in their grains' thickness."]}, "run_times": ["search for the boundary's low forms, on the learned potential NEP89 (in LAMMPS) and the learned potential PET-MAD, 2 runs: 1,440 to 1,489 s each on 16 vCPUs (AMD EPYC, Intel Xeon).", "r²SCAN relaxation of the bulk, in our DFT code (2 atoms): 13 s on 16 vCPUs (AMD EPYC).", "r²SCAN relaxation of one form of the boundary, with single points of it and of the perfect crystal, in our DFT code, 3 runs (144 to 148 atoms): 219 to 477 s each on 32 vCPUs (AMD EPYC, Intel Xeon).", "r²SCAN single points of the bicrystal and the perfect crystal, in our DFT code, 3 runs (144 to 148 atoms): 1,141 to 1,926 s each on 32 vCPUs (AMD EPYC, Intel Xeon).", "search for the weakest cut, on the learned potential PET-MAD (148 atoms): 100 s on 16 vCPUs (AMD EPYC).", "r²SCAN relaxation and single point of the cleaved cell, in our DFT code, 2 runs (148 atoms): 1,197 to 1,697 s each on 32 vCPUs (Intel Xeon).", "PBEsol relaxation of the bulk, in our DFT code (2 atoms): 12 s on 16 vCPUs (AMD EPYC).", "PBEsol single points of the bicrystal and the perfect crystal, in our DFT code (148 atoms): 576 s on 32 vCPUs (AMD EPYC).", "PBEsol single point of the cleaved cell, in our DFT code (148 atoms): 325 s on 32 vCPUs (AMD EPYC).", "RPBE relaxation of the bulk, in our DFT code (2 atoms): 17 s on 16 vCPUs (AMD EPYC).", "RPBE single points of the bicrystal and the perfect crystal, in our DFT code (148 atoms): 263 s on 32 vCPUs (AMD EPYC).", "RPBE single point of the cleaved cell, in our DFT code (148 atoms): 621 s on 32 vCPUs (AMD EPYC)."]}